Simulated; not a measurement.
{"series": "Substitutional In at the 1/2⟨111⟩ edge dislocation in bcc elements", "what_changes": "the host", "about": "These values are gathered from the members' own records, and the series may have further members that aren't given here. A pair of members is compared in the methods that have both. The methods disagree on it if two put it in opposite orders, each by more than any stated margin, and it's otherwise too close to tell if one is within that margin. Signs are counted likewise. A percentage is null where the mean size is within the margin. Agreement between methods doesn't show that they're right.", "quantities": [{"quantity": "the binding energy at the best place found, in eV (positive for attraction)", "methods_and_checks": ["Plane-wave PAW DFT, on periodic arrays of dislocations 1 to 4 nm apart. PBEsol relaxed the structures, or RPBE those of Fe, Co and Ni, and the other methods are single points. This kind of calculation narrowly missed its check against measurements. r²SCAN gave 9 of 13 bindings within a factor of 1.5 (median error 18%), while H in Al, N in Fe, O in Ta and Ag in Al were 36 to 70% too weak. Differences between like cases had 13 of 16 signs right, but a median error of 53%, where 50% was allowed. That covers only the hosts Al, Fe, Ni, Cu, Ag, Ta and W."], "members": [{"member": "Nb", "PBEsol": 0.13, "r²SCAN": 0.06, "RPBE": 0.15}, {"member": "Mo", "PBEsol": 1.09, "r²SCAN": 1.12, "RPBE": 1.12}, {"member": "Ta", "PBEsol": 0.2, "r²SCAN": 0.13, "RPBE": 0.2}, {"member": "W", "PBEsol": 1.5, "r²SCAN": 1.61, "RPBE": 1.55}], "agreement": {"margin": 0.03, "all methods": {"on_each_member's_sign": {"agree": 4, "disagree": 0}, "on_each_pair's_order": {"agree": 6, "disagree": 0}}, "r²SCAN against PBEsol": {"on_each_member's_sign": {"agree": 4, "disagree": 0}, "on_each_pair's_order": {"agree": 6, "disagree": 0}, "mean_difference": 0.0, "mean_absolute_difference_as_percent_of_the_mean_size": 9.6, "mean_absolute_difference_in_changes_between_members_as_percent_of_their_mean_size": 12.8}, "RPBE against PBEsol": {"on_each_member's_sign": {"agree": 4, "disagree": 0}, "on_each_pair's_order": {"agree": 6, "disagree": 0}, "mean_difference": 0.025, "mean_absolute_difference_as_percent_of_the_mean_size": 3.4, "mean_absolute_difference_in_changes_between_members_as_percent_of_their_mean_size": 3.2}}}]}